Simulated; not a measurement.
{"formula": "Sr3LaP3", "space_group": "P2_13", "property": "surface energy and band edges", "of": {"face": "(1 1 1)", "terminations": ["3 Sr (out of 4 Sr), with 3 P at 1.02 Å, 3 Sr (out of 4 Sr) at 1.30 Å and 3 P at 2.39 Å beneath it as cut", "Sr (out of 4 Sr), with Sr (out of 4 Sr) at 1.29 Å and 3 P at 1.70 Å beneath it as cut"]}, "method": {"name": "r²SCAN+rVV10 on a slab", "program": "dft"}, "notes": ["The cut isn't flat, but goes round some atoms.", "The cut breaks 16.4 Sr–P (3.02 to 3.37 Å) and 4.1 La–P (3.41 Å) bonds per nm², besides 6.2 Sr–La (3.62 Å) contacts, for the two new faces together.", "The slab's two sides differ, so its energy and stress are their means, and any pair of numbers is in the order of the terminations.", "The slab is bare and stoichiometric. A learned potential (PET-OMat) chose its cut.", "The remaining notes are on the crystal's structure and ground state.", "The gap in r²SCAN+rVV10 is typically 20 to 30% too narrow, by our tests."], "caution": "Some of these results are doubtful; see the notes after them.", "values": {"mean_surface_energy_J_per_m2": null, "ionisation_energy_eV": null, "electron_affinity_eV": null}, "structure": {"cell": {"a": 9.18}, "sites": [["Sr", "4a", 0.0658, 0.0658, 0.0658], ["Sr", "4a", 0.5692, 0.5692, 0.5692], ["Sr", "4a", 0.8138, 0.8138, 0.8138], ["La", "4a", 0.3126, 0.3126, 0.3126], ["P", "12b", 0.0079, 0.2505, 0.3783]], "relaxed_in": "r²SCAN+rVV10", "starting_structure": "a guess, made by putting other elements into another crystal's structure, and relaxing or resizing it with learned potentials", "slab": {"atoms": 84, "thickness_A": 15.9, "surface_cell": {"a": 12.98, "b": 12.98, "gamma": 60.0}}}, "ground_state": {"method": "r²SCAN+rVV10", "program": "dft", "energy_above_hull_meV_per_atom": 7, "magnetic_order": "none"}, "notes_on_the_results": {"notes": ["As cut, the slab has an electric field inside, from a polar cut or from charge that passes between its sides, and it wasn't relaxed. Another termination of this face needn't have one. Such a field tilts a slab's levels, and makes its energy depend on its thickness. So its figures are unreliable, and none is given as a value.", "The remaining notes are on the crystal's structure and ground state.", "The crystal lies 7 meV per atom above another structure of this formula, one from our own calculations in space group R3c."], "on_the_method": {"known_error": "None applies, since it gives no value."}}, "run_times": {"this_property": ["The learned potential PET-OMat, first guess at the structure, which DFT may not use (28 atoms): 10 s on 4 vCPUs (AMD EPYC).", "The learned potential PET-OMat, screening and relaxations of candidate slabs, 6 runs: from 83 s (at most 128 atoms, 1 face) to 6.6 min (at most 128 atoms, 9 faces) on 16 vCPUs, summing to 17 min.", "r²SCAN+rVV10 relaxation in a fixed cell, 11 runs (cell with vacuum): from 38 s (56 atoms, 4 k-points, 6 steps) to 7.0 min (140 atoms, 6 k-points, 9 steps) on 16 vCPUs (AMD EPYC), summing to 22 min.", "r²SCAN+rVV10 single point, 21 runs: from 18 s (56 atoms, 4 k-points, cell with vacuum) to 4.4 min (140 atoms, 8 k-points, cell with vacuum) on 16 vCPUs (AMD EPYC), summing to 29 min.", "r²SCAN+rVV10 single point, 2 runs (28 atoms): 22 s (3×3×3 k-mesh) and 41 s (20 k-points) on 4 vCPUs (AMD EPYC).", "r²SCAN+rVV10 single point with band energies, 5 runs (cell with vacuum): from 2.4 min (84 atoms, 9 k-points, bands at 12 k-points) to 6.2 min (140 atoms, 8 k-points, bands at 9 k-points) on 16 vCPUs (AMD EPYC), summing to 22 min.", "r²SCAN+rVV10 single point with band energies (28 atoms, 3×3×3 k-mesh, bands at 1 k-point): 20 s on 4 vCPUs (AMD EPYC).", "HSE06 single point, 6 runs: from 29 s (28 atoms, 3×3×3 k-mesh) to 3.0 min (84 atoms, 2 k-points, cell with vacuum) on 16 vCPUs (AMD EPYC), summing to 13 min.", "Together these used 28 vCPU-hours.", "These runs were for 7 cuts of its faces together."]}}